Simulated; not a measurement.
{"material": "amorphous Si₄₂Al₃₀Mg₁₅Y₁₃ oxynitride with 21% N", "family": "silicate, aluminate and oxynitride glasses", "design": {"Al": 30, "Mg": 15, "Sr": 0, "La": 0, "Y": 13, "Sc": 0, "Ta": 0, "Ti": 0, "nitrogen": 21}, "nominal_atomic_percent": {"Si": 16.94, "Al": 12.1, "Mg": 6.05, "Y": 5.24, "O": 47.14, "N": 12.53}, "method": "One small cell of this glass, which a learned potential quenched from the melt. r²SCAN in the DFT code relaxed the atoms without spin, in a cell whose volume the potential had set, and HSE06 was run on the result. A gap lies between a cell's highest filled and lowest empty levels at Γ, so tail and defect states count. The formation energy is from the elements' crystals and O₂ and N₂ molecules, with no correction. The quench is many orders of magnitude faster than any real melt's, and the glass has no hydrogen or pores, so a deposited film may be denser or lighter. This composition may crystallise, unmix or lose nitrogen when it is really melted.", "check_against_measurements": "None of these values has been checked against measurements.", "atoms_in_the_cell": {"Al": 10, "Mg": 4, "N": 10, "O": 38, "Si": 14, "Y": 4}, "shows_crystalline_order": false, "formation_energy_ev_per_atom": -2.641, "r2scan_gap_ev": 3.142, "hse06_gap_ev": 4.01, "relaxation": {"converged": true, "steps": 7, "energy_change_ev": -0.113, "largest_force_left_ev_per_angstrom": 0.038}, "structure_from_the_learned_potential": {"cubic_cell_side_angstrom": 9.985, "positions_angstrom": {"Al": [[3.974, 9.188, 7.704], [1.173, 0.071, 6.694], [1.589, 7.253, 3.816], [7.25, 0.221, 2.929], [2.499, 2.636, 7.588], [9.339, 7.554, 6.164], [3.573, 9.478, 4.611], [4.441, 7.109, 5.941], [8.265, 0.738, 7.549], [1.544, 4.738, 9.703]], "Mg": [[1.655, 4.746, 5.478], [9.336, 8.363, 2.693], [0.348, 4.288, 2.828], [0.316, 1.046, 4.267]], "N": [[8.3, 4.455, 6.877], [7.769, 8.568, 6.992], [3.159, 7.516, 7.485], [4.827, 9.154, 6.009], [0.539, 6.01, 6.911], [7.087, 8.947, 4.302], [6.282, 1.843, 2.715], [1.502, 6.571, 9.475], [5.727, 6.641, 7.242], [2.529, 0.715, 7.987]], "O": [[7.398, 7.122, 9.43], [9.023, 0.374, 2.703], [3.746, 5.28, 5.912], [1.925, 5.529, 3.683], [9.635, 0.821, 6.27], [1.199, 2.415, 3.096], [6.425, 4.458, 9.136], [7.511, 0.396, 9.39], [3.711, 2.514, 1.982], [7.931, 2.442, 8.335], [3.591, 6.821, 1.089], [8.045, 6.434, 5.155], [7.328, 3.933, 4.294], [9.96, 4.198, 9.097], [6.911, 0.929, 6.371], [1.008, 3.372, 6.903], [0.135, 7.9, 4.545], [1.595, 1.66, 0.578], [2.191, 9.086, 0.151], [2.002, 0.131, 5.123], [4.83, 3.725, 4.188], [5.907, 4.612, 2.12], [0.643, 8.438, 7.258], [9.787, 4.448, 4.66], [5.573, 6.665, 4.282], [4.952, 0.798, 0.529], [6.659, 9.227, 1.551], [5.49, 8.883, 8.83], [8.846, 3.862, 1.551], [3.202, 7.708, 4.385], [1.208, 7.694, 2.098], [2.883, 3.985, 8.745], [1.819, 4.157, 1.343], [5.751, 3.639, 6.816], [7.871, 6.933, 2.636], [3.415, 2.731, 6.129], [4.109, 0.174, 3.102], [0.042, 0.587, 8.993]], "Si": [[6.578, 9.427, 5.885], [6.198, 9.784, 0.108], [6.192, 3.452, 3.251], [2.127, 2.603, 1.808], [4.762, 1.255, 2.107], [4.524, 3.821, 5.795], [8.332, 4.772, 5.21], [9.897, 4.476, 7.482], [1.601, 0.444, 9.434], [1.539, 7.118, 7.814], [7.061, 3.727, 7.814], [7.063, 7.264, 4.025], [2.157, 7.546, 0.729], [6.747, 7.655, 8.062]], "Y": [[7.549, 5.47, 0.875], [4.061, 5.708, 2.984], [8.901, 2.006, 0.372], [4.428, 5.7, 8.671]]}}, "structure_relaxed_by_dft": {"cubic_cell_side_angstrom": 9.985, "positions_angstrom": {"Al": [[3.982, 9.18, 7.702], [1.177, 0.063, 6.693], [1.572, 7.25, 3.84], [7.249, 0.227, 2.926], [2.507, 2.635, 7.574], [9.329, 7.57, 6.184], [3.585, 9.472, 4.614], [4.452, 7.094, 5.973], [8.244, 0.722, 7.522], [1.541, 4.724, 9.69]], "Mg": [[1.662, 4.737, 5.464], [9.317, 8.396, 2.736], [0.349, 4.263, 2.823], [0.307, 1.046, 4.267]], "N": [[8.31, 4.455, 6.859], [7.752, 8.588, 7.002], [3.158, 7.508, 7.501], [4.845, 9.121, 6.009], [0.548, 6.017, 6.909], [7.128, 8.954, 4.3], [6.269, 1.836, 2.715], [1.5, 6.566, 9.495], [5.726, 6.618, 7.269], [2.518, 0.704, 7.991]], "O": [[7.394, 7.118, 9.435], [9.015, 0.404, 2.701], [3.756, 5.28, 5.874], [1.925, 5.53, 3.666], [9.641, 0.803, 6.266], [1.218, 2.417, 3.114], [6.481, 4.442, 9.15], [7.476, 0.39, 9.364], [3.71, 2.505, 1.971], [7.943, 2.433, 8.295], [3.577, 6.86, 1.133], [8.037, 6.449, 5.162], [7.335, 3.948, 4.265], [9.958, 4.205, 9.071], [6.907, 0.948, 6.328], [1.019, 3.374, 6.873], [0.132, 7.924, 4.568], [1.577, 1.653, 0.587], [2.168, 9.087, 0.162], [2.007, 0.124, 5.129], [4.838, 3.72, 4.187], [5.897, 4.619, 2.112], [0.637, 8.444, 7.296], [9.787, 4.482, 4.642], [5.593, 6.69, 4.283], [4.928, 0.778, 0.524], [6.657, 9.245, 1.55], [5.473, 8.859, 8.846], [8.858, 3.842, 1.551], [3.194, 7.7, 4.381], [1.18, 7.7, 2.118], [2.874, 3.979, 8.728], [1.799, 4.142, 1.335], [5.763, 3.644, 6.816], [7.89, 6.927, 2.632], [3.443, 2.716, 6.125], [4.111, 0.158, 3.093], [0.028, 0.571, 9.006]], "Si": [[6.587, 9.432, 5.869], [6.181, 9.771, 0.102], [6.189, 3.458, 3.239], [2.122, 2.599, 1.805], [4.752, 1.244, 2.097], [4.535, 3.823, 5.793], [8.332, 4.791, 5.2], [9.909, 4.476, 7.457], [1.581, 0.442, 9.438], [1.531, 7.12, 7.832], [7.075, 3.731, 7.806], [7.084, 7.276, 4.011], [2.132, 7.55, 0.754], [6.759, 7.641, 8.062]], "Y": [[7.589, 5.456, 0.873], [4.072, 5.753, 3.023], [8.872, 1.994, 0.349], [4.441, 5.746, 8.735]]}}, "run_times": ["a learned potential's quench at 7 K/ps in LAMMPS, 4 melts to a run, 4 runs (397 to 402 atoms): 3,281 to 5,429 s each on 4 vCPUs (AMD EPYC, Intel Xeon).", "a learned potential's quench of 6 small cells in LAMMPS (82 atoms): 214 s on 4 vCPUs (AMD EPYC).", "r²SCAN relaxation, 6 runs (79 to 82 atoms): 26 to 56 s each on 16 vCPUs (AMD EPYC, Intel Xeon).", "r²SCAN single point, 6 runs (79 to 82 atoms): 7 to 9 s each on 16 vCPUs (Intel Xeon).", "HSE06 single point, 6 runs (79 to 82 atoms): 19 to 29 s each on 16 vCPUs (Intel Xeon)."]}